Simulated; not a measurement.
{"series": "Thermal ALD from Cu(acac)2 and Al(CH3)3", "what_changes": "the film or its face", "about": "These values are gathered from the members' own records, and the series may have further members that aren't given here. A pair of members is compared in the methods that have both. The methods disagree on it if two put it in opposite orders, each by more than any stated margin, and it's otherwise too close to tell if one is within that margin. Signs are counted likewise. A percentage is null where the mean size is within the margin. Agreement between methods doesn't show that they're right.", "quantities": [{"quantity": "the lowest temperature at which the precursor by itself goes on depositing its metal, or a carbide, nitride, oxide or phosphide of it, in K", "methods_and_checks": ["Our own mean-field simulations of thermal ALD on one face of the film, every 25 °C from 50 to 650 °C, with rate constants from plane-wave DFT: rev-vdW-DF2's structures and vibrations, and each functional's single points. Doses are 10 Pa of the precursor for 2 s and 100 Pa of each co-reactant for 10 s. optB88-vdW is close kin to rev-vdW-DF2, and RPBE has no dispersion, which can give a molecule a false barrier to landing. The model has only the film's own surface and buries free carbon only where a quantity says so, so it can miss the decomposition that ends a real window. It assumes that by-products never return, so that an uphill cycle can run, that a dose of Si or B limits itself, and that just one layer of a compound film can react in a cycle, and mixes freely. It also assumes that H and a co-reactant's own species don't crowd the precursor's, though in DFT's layers they do. Many windows rest on that, so a note gives rev-vdW-DF2's value with shared crowding where it differs. Each cycle has its own list of steps, whose choice can change a carbon-bearing precursor's growth hundreds of times, and decide whether there is any. A full layer can jam, since a step's products need their whole size in it, which can give a false lack of growth. Growth can be very sensitive to those sizes: making one residue 7% smaller cut one cycle's a hundredfold, and giving fragments that differ only in H their own sizes, in place of one, moved some onsets by over 200 K, in several functionals alike. Growth counts as the film's where it's near its composition, the precursor doesn't go on depositing with its residues, and no one foreign solid stays favoured, with over one atom a nm² of its foreign elements on the face, through all the doses (in unlimited growth, the precursor's) of the last cycle, or of most of the last ones where they swing. One usually is after some dose, so a real film may be impure. Growth doesn't count as self-limited where a longer dose of the precursor, or of a co-reactant with Al or Zn, was found to raise the deposit steeply, to several layers. All four functionals put every checked deposition from a halide, a carbonyl or RuO4 too far uphill, by about half of its enthalpy's mean size, so a lack of growth, or etching, may be false even where they agree. This model missed our pass mark against published processes (70% of each outcome right, and temperatures within 50 K, better than guessing their median and 75% in order). So did an earlier version, whose cases guided its changes. It ran at its own doses, on flat faces, and is fitted to no case, but wasn't built blind to any. Growth counted, self-limited or not, at any temperature that the paper tried, unless one foreign solid stayed favoured. The figures are rev-vdW-DF2's. Its new cases are too few for a pass. Of 6 processes that grew the metal, it grew it in 3, but all of those are just old cases with one more dose. In 6 that grew an oxide or a nitride, it grew no metal, but nothing else either. For 7 precursors, its temperatures of decomposition were a mean 219 K from the published ones (42% of the absolute temperature; +162 K with its sign), or 120 K (23%; +40 K) if their carbon can become graphite, against 85 K for guessing their median. Many of the published ones are only upper bounds, and one is disputed. On the old cases, which are no test of the changes, it grew the metal in 19 of the 24 that did (RPBE in 4, and rev-vdW-DF2 in 2 if every adsorbate crowds every other), and wrongly in 3 of the 11 that didn't. It was off by 78 K (16%; +58 K) in 18 lowest reported temperatures of growth, against 47 K for guessing, and by 267 K (50%; +255 K) in 8 of decomposition, or 126 K (24%; +37 K) with graphite, against 86 K. Temperatures outside 50 to 650 °C count as those ends, and without graphite 9 of the 15 precursors didn't decompose below 650 °C. Most of the processes that grew the metal burn the ligands of Ru, Rh or Ir, and none confirms the model's growth from a chloride, or of a silicide or an aluminide. The model also missed our pass mark on published processes for Co, Cu, Ni, Pt, W and four nitrides, with no silicide or aluminide among them. They were listed beforehand, but the model was then changed after runs on closely related cycles, and a few weren't calculated. In rev-vdW-DF2 it grew the metal in 13 of 15 that did (7 if every adsorbate crowds every other, and 4 in RPBE), though two of those were only a Cu precursor's own decomposition. The count stayed at 13 until more of nitrogen's steps were added, which made it 14, but that came after these results had been seen, so the gain is no test. It grew the metal in just 2 of 12 more that had been set aside as poorer tests. It grew a conducting nitride in 2 of 10 that did, and only from 450 °C. Of 28 that gave an oxide, another nitride or nothing, it wrongly grew the conductor in 11 (4 with that crowding), and nothing in 14. With O₂ or O₃ as the only co-reactant, all 12 processes of Co, Cu, Ni and W really gave oxides, but it gave the metal in 7. It was off by a mean 122 K (23% of the absolute temperature; +89 K with its sign) in 11 lowest reported temperatures of growth, most of all on the nitrides, against 79 K for guessing their median. In 11 temperatures of decomposition, many only bounds and none on Cu or Ni, it was off by 264 K (51%; +264 K), or 135 K (26%; +84 K) with graphite, against 66 K. Those figures count as 650 °C the 2 that didn't grow below that, and the 7 that didn't decompose (1 with graphite)."], "members": [{"member": "Cu(111)", "note": "No temperature can be given in RPBE. With shared crowding, none. As the precursor lands, a ligand already lets go of much of its hold on the metal, so its binding includes that, and its first barriers aren't those of the whole molecule. Whether a search finds such a form is partly chance, and can make similar precursors' binding differ by over 2 eV. The precursor's carbon has no sink in the model's main runs, so any that stays shuts the face, and limits the growth by assumption. A lack of deposition by the precursor alone, or a window's upper end, is therefore no sign that it's stable. In the other limit, if its carbon can also become graphite with no barrier, which may be too easy, the precursor alone first goes on depositing at 450 °C in rev-vdW-DF2. Only bare C atoms and chains become graphite, so any other fragments can jam the face, and delay that by over 100 K.", "rev-vdW-DF2": 923.0, "r²SCAN+rVV10": 923.0, "optB88-vdW": 923.0}, {"member": "η₂-CuAl(001)", "note": "No temperature can be given in rev-vdW-DF2, r²SCAN+rVV10 and optB88-vdW. Any metal from the precursor by itself grows at this compound face's rates, though it would soon cover the face, so such growth may be false. As the precursor lands, a ligand already lets go of much of its hold on the metal, so its binding includes that, and its first barriers aren't those of the whole molecule. Whether a search finds such a form is partly chance, and can make similar precursors' binding differ by over 2 eV. The precursor's carbon has no sink in the model's main runs, so any that stays shuts the face, and limits the growth by assumption. A lack of deposition by the precursor alone, or a window's upper end, is therefore no sign that it's stable. In the other limit, if its carbon can also become graphite with no barrier, which may be too easy, the precursor alone still stops up to 650 °C in rev-vdW-DF2. Other residues, or fragments that don't reach bare C, can still shut the face, so that is no sign of stability either. Near or below the simulated amounts of O*, DFT's layers rebuild the face or react, so their saturation is unsure, and a real face may go on reacting.", "RPBE": 923.0}, {"member": "θ-CuAl₂(001)", "note": "No temperature can be given in rev-vdW-DF2, r²SCAN+rVV10, optB88-vdW and RPBE. As the precursor lands, a ligand already lets go of much of its hold on the metal, so its binding includes that, and its first barriers aren't those of the whole molecule. Whether a search finds such a form is partly chance, and can make similar precursors' binding differ by over 2 eV. The precursor's carbon has no sink in the model's main runs, so any that stays shuts the face, and limits the growth by assumption. A lack of deposition by the precursor alone, or a window's upper end, is therefore no sign that it's stable. In the other limit, if its carbon can also become graphite with no barrier, which may be too easy, the precursor alone still stops up to 650 °C in rev-vdW-DF2. Other residues, or fragments that don't reach bare C, can still shut the face, so that is no sign of stability either. Near or below the simulated amounts of O*, DFT's layers rebuild the face or react, so their saturation is unsure, and a real face may go on reacting."}, {"member": "θ-CuAl₂(101)", "note": "No temperature can be given in r²SCAN+rVV10. With shared crowding, none. Any metal from the precursor by itself grows at this compound face's rates, though it would soon cover the face, so such growth may be false. As the precursor lands, a ligand already lets go of much of its hold on the metal, so its binding includes that, and its first barriers aren't those of the whole molecule. Whether a search finds such a form is partly chance, and can make similar precursors' binding differ by over 2 eV. The precursor's carbon has no sink in the model's main runs, so any that stays shuts the face, and limits the growth by assumption. A lack of deposition by the precursor alone, or a window's upper end, is therefore no sign that it's stable. In the other limit, if its carbon can also become graphite with no barrier, which may be too easy, the precursor alone still stops up to 650 °C in rev-vdW-DF2. Other residues, or fragments that don't reach bare C, can still shut the face, so that is no sign of stability either. Near or below the simulated amounts of Cu* and O*, DFT's layers rebuild the face or react, so their saturation is unsure, and a real face may go on reacting.", "rev-vdW-DF2": 873.0, "optB88-vdW": 898.0, "RPBE": 873.0}], "agreement": {"all methods but RPBE": {"on_each_member's_sign": {"agree": 2, "disagree": 0}, "on_each_pair's_order": {"agree": 0, "disagree": 0, "too_close_to_tell": 1}}, "all methods": {"on_each_member's_sign": {"agree": 2, "disagree": 0}, "on_each_pair's_order": {"agree": 0, "disagree": 0, "too_close_to_tell": 1}}, "optB88-vdW against rev-vdW-DF2": {"on_each_member's_sign": {"agree": 2, "disagree": 0}, "on_each_pair's_order": {"agree": 0, "disagree": 0, "too_close_to_tell": 1}, "mean_difference": 12.5, "mean_absolute_difference_as_percent_of_the_mean_size": 1.4, "mean_absolute_difference_in_changes_between_members_as_percent_of_their_mean_size": 50.0}}}, {"quantity": "the lowest temperature at which one dose of the precursor by itself leaves a C atom a nm² in broken ligands, in K", "methods_and_checks": ["Our own mean-field simulations of thermal ALD on one face of the film, every 25 °C from 50 to 650 °C, with rate constants from plane-wave DFT: rev-vdW-DF2's structures and vibrations, and each functional's single points. Doses are 10 Pa of the precursor for 2 s and 100 Pa of each co-reactant for 10 s. optB88-vdW is close kin to rev-vdW-DF2, and RPBE has no dispersion, which can give a molecule a false barrier to landing. The model has only the film's own surface and buries free carbon only where a quantity says so, so it can miss the decomposition that ends a real window. It assumes that by-products never return, so that an uphill cycle can run, that a dose of Si or B limits itself, and that just one layer of a compound film can react in a cycle, and mixes freely. It also assumes that H and a co-reactant's own species don't crowd the precursor's, though in DFT's layers they do. Many windows rest on that, so a note gives rev-vdW-DF2's value with shared crowding where it differs. Each cycle has its own list of steps, whose choice can change a carbon-bearing precursor's growth hundreds of times, and decide whether there is any. A full layer can jam, since a step's products need their whole size in it, which can give a false lack of growth. Growth can be very sensitive to those sizes: making one residue 7% smaller cut one cycle's a hundredfold, and giving fragments that differ only in H their own sizes, in place of one, moved some onsets by over 200 K, in several functionals alike. Growth counts as the film's where it's near its composition, the precursor doesn't go on depositing with its residues, and no one foreign solid stays favoured, with over one atom a nm² of its foreign elements on the face, through all the doses (in unlimited growth, the precursor's) of the last cycle, or of most of the last ones where they swing. One usually is after some dose, so a real film may be impure. Growth doesn't count as self-limited where a longer dose of the precursor, or of a co-reactant with Al or Zn, was found to raise the deposit steeply, to several layers. All four functionals put every checked deposition from a halide, a carbonyl or RuO4 too far uphill, by about half of its enthalpy's mean size, so a lack of growth, or etching, may be false even where they agree. This model missed our pass mark against published processes (70% of each outcome right, and temperatures within 50 K, better than guessing their median and 75% in order). So did an earlier version, whose cases guided its changes. It ran at its own doses, on flat faces, and is fitted to no case, but wasn't built blind to any. Growth counted, self-limited or not, at any temperature that the paper tried, unless one foreign solid stayed favoured. The figures are rev-vdW-DF2's. Its new cases are too few for a pass. Of 6 processes that grew the metal, it grew it in 3, but all of those are just old cases with one more dose. In 6 that grew an oxide or a nitride, it grew no metal, but nothing else either. For 7 precursors, its temperatures of decomposition were a mean 219 K from the published ones (42% of the absolute temperature; +162 K with its sign), or 120 K (23%; +40 K) if their carbon can become graphite, against 85 K for guessing their median. Many of the published ones are only upper bounds, and one is disputed. On the old cases, which are no test of the changes, it grew the metal in 19 of the 24 that did (RPBE in 4, and rev-vdW-DF2 in 2 if every adsorbate crowds every other), and wrongly in 3 of the 11 that didn't. It was off by 78 K (16%; +58 K) in 18 lowest reported temperatures of growth, against 47 K for guessing, and by 267 K (50%; +255 K) in 8 of decomposition, or 126 K (24%; +37 K) with graphite, against 86 K. Temperatures outside 50 to 650 °C count as those ends, and without graphite 9 of the 15 precursors didn't decompose below 650 °C. Most of the processes that grew the metal burn the ligands of Ru, Rh or Ir, and none confirms the model's growth from a chloride, or of a silicide or an aluminide. The model also missed our pass mark on published processes for Co, Cu, Ni, Pt, W and four nitrides, with no silicide or aluminide among them. They were listed beforehand, but the model was then changed after runs on closely related cycles, and a few weren't calculated. In rev-vdW-DF2 it grew the metal in 13 of 15 that did (7 if every adsorbate crowds every other, and 4 in RPBE), though two of those were only a Cu precursor's own decomposition. The count stayed at 13 until more of nitrogen's steps were added, which made it 14, but that came after these results had been seen, so the gain is no test. It grew the metal in just 2 of 12 more that had been set aside as poorer tests. It grew a conducting nitride in 2 of 10 that did, and only from 450 °C. Of 28 that gave an oxide, another nitride or nothing, it wrongly grew the conductor in 11 (4 with that crowding), and nothing in 14. With O₂ or O₃ as the only co-reactant, all 12 processes of Co, Cu, Ni and W really gave oxides, but it gave the metal in 7. It was off by a mean 122 K (23% of the absolute temperature; +89 K with its sign) in 11 lowest reported temperatures of growth, most of all on the nitrides, against 79 K for guessing their median. In 11 temperatures of decomposition, many only bounds and none on Cu or Ni, it was off by 264 K (51%; +264 K), or 135 K (26%; +84 K) with graphite, against 66 K. Those figures count as 650 °C the 2 that didn't grow below that, and the 7 that didn't decompose (1 with graphite)."], "members": [{"member": "Cu(111)", "note": "None up to 923 K in RPBE. Perhaps lower in r²SCAN+rVV10. As the precursor lands, a ligand already lets go of much of its hold on the metal, so its binding includes that, and its first barriers aren't those of the whole molecule. Whether a search finds such a form is partly chance, and can make similar precursors' binding differ by over 2 eV. The precursor's carbon has no sink in the model's main runs, so any that stays shuts the face, and limits the growth by assumption. A lack of deposition by the precursor alone, or a window's upper end, is therefore no sign that it's stable. In the other limit, if its carbon can also become graphite with no barrier, which may be too easy, the precursor alone first goes on depositing at 450 °C in rev-vdW-DF2. Only bare C atoms and chains become graphite, so any other fragments can jam the face, and delay that by over 100 K.", "rev-vdW-DF2": 398.0, "r²SCAN+rVV10": 323.0, "optB88-vdW": 448.0}, {"member": "η₂-CuAl(001)", "note": "Perhaps lower in rev-vdW-DF2, r²SCAN+rVV10, optB88-vdW and RPBE. Any metal from the precursor by itself grows at this compound face's rates, though it would soon cover the face, so such growth may be false. As the precursor lands, a ligand already lets go of much of its hold on the metal, so its binding includes that, and its first barriers aren't those of the whole molecule. Whether a search finds such a form is partly chance, and can make similar precursors' binding differ by over 2 eV. The precursor's carbon has no sink in the model's main runs, so any that stays shuts the face, and limits the growth by assumption. A lack of deposition by the precursor alone, or a window's upper end, is therefore no sign that it's stable. In the other limit, if its carbon can also become graphite with no barrier, which may be too easy, the precursor alone still stops up to 650 °C in rev-vdW-DF2. Other residues, or fragments that don't reach bare C, can still shut the face, so that is no sign of stability either. Near or below the simulated amounts of O*, DFT's layers rebuild the face or react, so their saturation is unsure, and a real face may go on reacting.", "rev-vdW-DF2": 323.0, "r²SCAN+rVV10": 323.0, "optB88-vdW": 323.0, "RPBE": 323.0}, {"member": "θ-CuAl₂(001)", "note": "Perhaps lower in rev-vdW-DF2, r²SCAN+rVV10, optB88-vdW and RPBE. As the precursor lands, a ligand already lets go of much of its hold on the metal, so its binding includes that, and its first barriers aren't those of the whole molecule. Whether a search finds such a form is partly chance, and can make similar precursors' binding differ by over 2 eV. The precursor's carbon has no sink in the model's main runs, so any that stays shuts the face, and limits the growth by assumption. A lack of deposition by the precursor alone, or a window's upper end, is therefore no sign that it's stable. In the other limit, if its carbon can also become graphite with no barrier, which may be too easy, the precursor alone still stops up to 650 °C in rev-vdW-DF2. Other residues, or fragments that don't reach bare C, can still shut the face, so that is no sign of stability either. Near or below the simulated amounts of O*, DFT's layers rebuild the face or react, so their saturation is unsure, and a real face may go on reacting.", "rev-vdW-DF2": 323.0, "r²SCAN+rVV10": 323.0, "optB88-vdW": 323.0, "RPBE": 323.0}, {"member": "θ-CuAl₂(101)", "note": "Perhaps lower in rev-vdW-DF2, r²SCAN+rVV10 and optB88-vdW. Any metal from the precursor by itself grows at this compound face's rates, though it would soon cover the face, so such growth may be false. As the precursor lands, a ligand already lets go of much of its hold on the metal, so its binding includes that, and its first barriers aren't those of the whole molecule. Whether a search finds such a form is partly chance, and can make similar precursors' binding differ by over 2 eV. The precursor's carbon has no sink in the model's main runs, so any that stays shuts the face, and limits the growth by assumption. A lack of deposition by the precursor alone, or a window's upper end, is therefore no sign that it's stable. In the other limit, if its carbon can also become graphite with no barrier, which may be too easy, the precursor alone still stops up to 650 °C in rev-vdW-DF2. Other residues, or fragments that don't reach bare C, can still shut the face, so that is no sign of stability either. Near or below the simulated amounts of Cu* and O*, DFT's layers rebuild the face or react, so their saturation is unsure, and a real face may go on reacting.", "rev-vdW-DF2": 323.0, "r²SCAN+rVV10": 323.0, "optB88-vdW": 323.0, "RPBE": 373.0}], "agreement": {"all methods but RPBE": {"on_each_member's_sign": {"agree": 4, "disagree": 0}, "on_each_pair's_order": {"agree": 0, "disagree": 0, "too_close_to_tell": 6}}, "all methods": {"on_each_member's_sign": {"agree": 4, "disagree": 0}, "on_each_pair's_order": {"agree": 0, "disagree": 0, "too_close_to_tell": 6}}, "r²SCAN+rVV10 against rev-vdW-DF2": {"on_each_member's_sign": {"agree": 4, "disagree": 0}, "on_each_pair's_order": {"agree": 0, "disagree": 0, "too_close_to_tell": 6}, "mean_difference": -18.8, "mean_absolute_difference_as_percent_of_the_mean_size": 5.5, "mean_absolute_difference_in_changes_between_members_as_percent_of_their_mean_size": 100.0}, "optB88-vdW against rev-vdW-DF2": {"on_each_member's_sign": {"agree": 4, "disagree": 0}, "on_each_pair's_order": {"agree": 3, "disagree": 0, "too_close_to_tell": 3}, "mean_difference": 12.5, "mean_absolute_difference_as_percent_of_the_mean_size": 3.7, "mean_absolute_difference_in_changes_between_members_as_percent_of_their_mean_size": 66.7}, "RPBE against rev-vdW-DF2": {"on_each_member's_sign": {"agree": 3, "disagree": 0}, "on_each_pair's_order": {"agree": 0, "disagree": 0, "too_close_to_tell": 3}, "mean_difference": 16.7, "mean_absolute_difference_as_percent_of_the_mean_size": 5.2, "mean_absolute_difference_in_changes_between_members_as_percent_of_their_mean_size": null}}}, {"quantity": "the width of the film's window of self-limited growth up to 400 °C, in K (25 for each temperature in it)", "methods_and_checks": ["Our own mean-field simulations of thermal ALD on one face of the film, every 25 °C from 50 to 650 °C, with rate constants from plane-wave DFT: rev-vdW-DF2's structures and vibrations, and each functional's single points. Doses are 10 Pa of the precursor for 2 s and 100 Pa of each co-reactant for 10 s. optB88-vdW is close kin to rev-vdW-DF2, and RPBE has no dispersion, which can give a molecule a false barrier to landing. The model has only the film's own surface and buries free carbon only where a quantity says so, so it can miss the decomposition that ends a real window. It assumes that by-products never return, so that an uphill cycle can run, that a dose of Si or B limits itself, and that just one layer of a compound film can react in a cycle, and mixes freely. It also assumes that H and a co-reactant's own species don't crowd the precursor's, though in DFT's layers they do. Many windows rest on that, so a note gives rev-vdW-DF2's value with shared crowding where it differs. Each cycle has its own list of steps, whose choice can change a carbon-bearing precursor's growth hundreds of times, and decide whether there is any. A full layer can jam, since a step's products need their whole size in it, which can give a false lack of growth. Growth can be very sensitive to those sizes: making one residue 7% smaller cut one cycle's a hundredfold, and giving fragments that differ only in H their own sizes, in place of one, moved some onsets by over 200 K, in several functionals alike. Growth counts as the film's where it's near its composition, the precursor doesn't go on depositing with its residues, and no one foreign solid stays favoured, with over one atom a nm² of its foreign elements on the face, through all the doses (in unlimited growth, the precursor's) of the last cycle, or of most of the last ones where they swing. One usually is after some dose, so a real film may be impure. Growth doesn't count as self-limited where a longer dose of the precursor, or of a co-reactant with Al or Zn, was found to raise the deposit steeply, to several layers. All four functionals put every checked deposition from a halide, a carbonyl or RuO4 too far uphill, by about half of its enthalpy's mean size, so a lack of growth, or etching, may be false even where they agree. This model missed our pass mark against published processes (70% of each outcome right, and temperatures within 50 K, better than guessing their median and 75% in order). So did an earlier version, whose cases guided its changes. It ran at its own doses, on flat faces, and is fitted to no case, but wasn't built blind to any. Growth counted, self-limited or not, at any temperature that the paper tried, unless one foreign solid stayed favoured. The figures are rev-vdW-DF2's. Its new cases are too few for a pass. Of 6 processes that grew the metal, it grew it in 3, but all of those are just old cases with one more dose. In 6 that grew an oxide or a nitride, it grew no metal, but nothing else either. For 7 precursors, its temperatures of decomposition were a mean 219 K from the published ones (42% of the absolute temperature; +162 K with its sign), or 120 K (23%; +40 K) if their carbon can become graphite, against 85 K for guessing their median. Many of the published ones are only upper bounds, and one is disputed. On the old cases, which are no test of the changes, it grew the metal in 19 of the 24 that did (RPBE in 4, and rev-vdW-DF2 in 2 if every adsorbate crowds every other), and wrongly in 3 of the 11 that didn't. It was off by 78 K (16%; +58 K) in 18 lowest reported temperatures of growth, against 47 K for guessing, and by 267 K (50%; +255 K) in 8 of decomposition, or 126 K (24%; +37 K) with graphite, against 86 K. Temperatures outside 50 to 650 °C count as those ends, and without graphite 9 of the 15 precursors didn't decompose below 650 °C. Most of the processes that grew the metal burn the ligands of Ru, Rh or Ir, and none confirms the model's growth from a chloride, or of a silicide or an aluminide. The model also missed our pass mark on published processes for Co, Cu, Ni, Pt, W and four nitrides, with no silicide or aluminide among them. They were listed beforehand, but the model was then changed after runs on closely related cycles, and a few weren't calculated. In rev-vdW-DF2 it grew the metal in 13 of 15 that did (7 if every adsorbate crowds every other, and 4 in RPBE), though two of those were only a Cu precursor's own decomposition. The count stayed at 13 until more of nitrogen's steps were added, which made it 14, but that came after these results had been seen, so the gain is no test. It grew the metal in just 2 of 12 more that had been set aside as poorer tests. It grew a conducting nitride in 2 of 10 that did, and only from 450 °C. Of 28 that gave an oxide, another nitride or nothing, it wrongly grew the conductor in 11 (4 with that crowding), and nothing in 14. With O₂ or O₃ as the only co-reactant, all 12 processes of Co, Cu, Ni and W really gave oxides, but it gave the metal in 7. It was off by a mean 122 K (23% of the absolute temperature; +89 K with its sign) in 11 lowest reported temperatures of growth, most of all on the nitrides, against 79 K for guessing their median. In 11 temperatures of decomposition, many only bounds and none on Cu or Ni, it was off by 264 K (51%; +264 K), or 135 K (26%; +84 K) with graphite, against 66 K. Those figures count as 650 °C the 2 that didn't grow below that, and the 7 that didn't decompose (1 with graphite)."], "members": [{"member": "Cu(111)", "note": "As the precursor lands, a ligand already lets go of much of its hold on the metal, so its binding includes that, and its first barriers aren't those of the whole molecule. Whether a search finds such a form is partly chance, and can make similar precursors' binding differ by over 2 eV. The precursor's carbon has no sink in the model's main runs, so any that stays shuts the face, and limits the growth by assumption. A lack of deposition by the precursor alone, or a window's upper end, is therefore no sign that it's stable. In the other limit, if its carbon can also become graphite with no barrier, which may be too easy, the precursor alone first goes on depositing at 450 °C in rev-vdW-DF2. Only bare C atoms and chains become graphite, so any other fragments can jam the face, and delay that by over 100 K. At 250 to 275 and 350 °C in rev-vdW-DF2; 350 and 400 °C in optB88-vdW the cycles don't settle, but swing, and their mean is given. Such swings need the model's uniform layer, and may not be real.", "rev-vdW-DF2": 0.0, "optB88-vdW": 75.0, "RPBE": 0.0}, {"member": "η₂-CuAl(001)", "note": "Any metal from the precursor by itself grows at this compound face's rates, though it would soon cover the face, so such growth may be false. As the precursor lands, a ligand already lets go of much of its hold on the metal, so its binding includes that, and its first barriers aren't those of the whole molecule. Whether a search finds such a form is partly chance, and can make similar precursors' binding differ by over 2 eV. The precursor's carbon has no sink in the model's main runs, so any that stays shuts the face, and limits the growth by assumption. A lack of deposition by the precursor alone, or a window's upper end, is therefore no sign that it's stable. In the other limit, if its carbon can also become graphite with no barrier, which may be too easy, the precursor alone still stops up to 650 °C in rev-vdW-DF2. Other residues, or fragments that don't reach bare C, can still shut the face, so that is no sign of stability either. At 375 to 400 °C in rev-vdW-DF2; 300 to 325 and 400 °C in r²SCAN+rVV10; 400 °C in optB88-vdW the cycles don't settle, but swing, and their mean is given. Such swings need the model's uniform layer, and may not be real. Near or below the simulated amounts of O*, DFT's layers rebuild the face or react, so their saturation is unsure, and a real face may go on reacting.", "rev-vdW-DF2": 0.0, "r²SCAN+rVV10": 0.0, "optB88-vdW": 0.0, "RPBE": 0.0}, {"member": "θ-CuAl₂(001)", "note": "As the precursor lands, a ligand already lets go of much of its hold on the metal, so its binding includes that, and its first barriers aren't those of the whole molecule. Whether a search finds such a form is partly chance, and can make similar precursors' binding differ by over 2 eV. The precursor's carbon has no sink in the model's main runs, so any that stays shuts the face, and limits the growth by assumption. A lack of deposition by the precursor alone, or a window's upper end, is therefore no sign that it's stable. In the other limit, if its carbon can also become graphite with no barrier, which may be too easy, the precursor alone still stops up to 650 °C in rev-vdW-DF2. Other residues, or fragments that don't reach bare C, can still shut the face, so that is no sign of stability either. Near or below the simulated amounts of O*, DFT's layers rebuild the face or react, so their saturation is unsure, and a real face may go on reacting.", "rev-vdW-DF2": 0.0, "r²SCAN+rVV10": 0.0, "optB88-vdW": 0.0, "RPBE": 0.0}, {"member": "θ-CuAl₂(101)", "note": "Any metal from the precursor by itself grows at this compound face's rates, though it would soon cover the face, so such growth may be false. As the precursor lands, a ligand already lets go of much of its hold on the metal, so its binding includes that, and its first barriers aren't those of the whole molecule. Whether a search finds such a form is partly chance, and can make similar precursors' binding differ by over 2 eV. The precursor's carbon has no sink in the model's main runs, so any that stays shuts the face, and limits the growth by assumption. A lack of deposition by the precursor alone, or a window's upper end, is therefore no sign that it's stable. In the other limit, if its carbon can also become graphite with no barrier, which may be too easy, the precursor alone still stops up to 650 °C in rev-vdW-DF2. Other residues, or fragments that don't reach bare C, can still shut the face, so that is no sign of stability either. At 250 °C in r²SCAN+rVV10, where no growth is given, Cu starts to deposit within 200 more cycles, though perhaps not as the pure film. A functional was run so long at one temperature at most, so growth may start late at others too. At 250 and 400 °C in rev-vdW-DF2; 275 to 300 °C in r²SCAN+rVV10; 250 to 275 and 375 to 400 °C in optB88-vdW; 300 and 375 °C in RPBE the cycles don't settle, but swing, and their mean is given. Such swings need the model's uniform layer, and may not be real. Near or below the simulated amounts of Cu* and O*, DFT's layers rebuild the face or react, so their saturation is unsure, and a real face may go on reacting.", "rev-vdW-DF2": 0.0, "r²SCAN+rVV10": 0.0, "optB88-vdW": 0.0, "RPBE": 0.0}]}]}